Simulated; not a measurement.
{"material": "amorphous Si₇₇Ta₂₃ oxide", "family": "silicate, aluminate and oxynitride glasses", "design": {"Al": 0, "Mg": 0, "Sr": 0, "La": 0, "Y": 0, "Sc": 0, "Ta": 23, "Ti": 0, "nitrogen": 0}, "nominal_atomic_percent": {"Si": 24.72, "Ta": 7.38, "O": 67.9}, "method": "One small cell of this glass, which a learned potential quenched from the melt. r²SCAN in the DFT code relaxed the atoms without spin, in a cell whose volume the potential had set, and HSE06 was run on the result. A gap lies between a cell's highest filled and lowest empty levels at Γ, so tail and defect states count. The formation energy is from the elements' crystals and O₂ and N₂ molecules, with no correction. The quench is many orders of magnitude faster than any real melt's, and the glass has no hydrogen or pores, so a deposited film may be denser or lighter. This composition may crystallise or unmix when it is really melted.", "check_against_measurements": "None of these values has been checked against measurements.", "atoms_in_the_cell": {"O": 55, "Si": 20, "Ta": 6}, "shows_crystalline_order": false, "formation_energy_ev_per_atom": -2.923, "r2scan_gap_ev": 3.535, "hse06_gap_ev": 4.713, "relaxation": {"converged": true, "steps": 8, "energy_change_ev": -0.195, "largest_force_left_ev_per_angstrom": 0.016}, "structure_from_the_learned_potential": {"cubic_cell_side_angstrom": 10.803, "positions_angstrom": {"O": [[2.393, 3.24, 10.713], [1.802, 1.365, 1.668], [0.604, 3.167, 8.391], [0.349, 3.699, 1.594], [0.788, 8.008, 1.956], [9.258, 2.195, 6.845], [5.994, 9.239, 2.043], [1.044, 2.032, 5.696], [4.948, 0.321, 9.698], [5.148, 7.074, 5.109], [9.257, 5.736, 0.29], [3.17, 3.766, 8.301], [10.081, 3.242, 4.071], [9.984, 6.723, 8.858], [2.981, 7.252, 3.431], [4.215, 0.475, 2.041], [6.173, 2.878, 3.314], [9.068, 4.141, 9.031], [3.95, 1.283, 7.542], [10.626, 10.724, 4.814], [10.438, 0.507, 8.589], [0.275, 9.919, 10.786], [7.992, 1.691, 9.58], [4.502, 4.967, 3.76], [7.089, 4.881, 1.548], [4.774, 5.612, 9.593], [9.394, 5.141, 2.797], [6.664, 0.74, 1.144], [5.358, 2.917, 0.598], [5.975, 7.673, 10.69], [2.227, 0.513, 9.492], [2.156, 10.418, 3.541], [5.637, 7.309, 7.857], [4.02, 4.834, 1.113], [6.027, 0.374, 3.825], [8.211, 1.438, 4.493], [2.566, 9.619, 1.052], [1.523, 5.64, 8.726], [1.639, 3.704, 3.715], [3.502, 9.476, 8.189], [5.438, 2.961, 8.976], [5.377, 6.802, 2.401], [0.783, 8.303, 4.464], [4.954, 4.974, 6.774], [0.737, 5.865, 3.461], [7.845, 7.305, 1.825], [1.56, 4.513, 6.311], [2.136, 9.742, 6.047], [1.12, 8.154, 7.823], [7.424, 6.093, 9.222], [6.106, 2.27, 5.893], [0.155, 1.795, 10.601], [3.279, 7.259, 6.788], [1.407, 7.617, 10.314], [3.482, 2.978, 5.505]], "Si": [[0.639, 0.382, 9.83], [6.639, 1.764, 4.418], [1.657, 4.269, 7.912], [5.74, 10.801, 2.28], [4.773, 6.604, 6.648], [8.473, 5.773, 1.69], [4.42, 6.596, 3.728], [5.947, 6.717, 9.348], [1.247, 8.761, 0.624], [1.922, 3.32, 5.223], [1.198, 9.849, 4.728], [1.337, 7.307, 3.319], [8.935, 5.669, 9.53], [6.323, 7.782, 1.486], [1.204, 2.607, 0.82], [3.63, 0.202, 8.691], [2.529, 8.649, 7.18], [0.124, 4.364, 3.112], [2.669, 0.078, 2.092], [0.773, 7.041, 8.938]], "Ta": [[4.084, 3.955, 10.182], [4.686, 3.014, 6.937], [5.461, 4.275, 2.232], [9.996, 1.734, 5.151], [9.686, 2.355, 8.659], [6.254, 1.571, 10.279]]}}, "structure_relaxed_by_dft": {"cubic_cell_side_angstrom": 10.803, "positions_angstrom": {"O": [[2.476, 3.105, 10.711], [1.781, 1.347, 1.73], [0.601, 3.166, 8.339], [0.448, 3.755, 1.545], [0.77, 8.035, 1.979], [9.251, 2.276, 6.832], [5.994, 9.228, 2.024], [0.973, 2.13, 5.733], [4.939, 0.333, 9.669], [5.135, 7.076, 5.119], [9.257, 5.78, 0.314], [3.169, 3.785, 8.3], [10.132, 3.12, 3.929], [9.993, 6.744, 8.874], [2.966, 7.244, 3.45], [4.215, 0.469, 2.042], [6.115, 2.853, 3.289], [9.115, 4.142, 9.094], [3.918, 1.281, 7.52], [10.667, 10.747, 4.809], [10.416, 0.537, 8.596], [0.271, 9.906, 10.774], [7.936, 1.69, 9.483], [4.505, 4.97, 3.758], [7.08, 4.899, 1.567], [4.838, 5.609, 9.606], [9.385, 5.089, 2.797], [6.636, 0.736, 1.116], [5.421, 2.972, 0.55], [6.024, 7.656, 10.694], [2.199, 0.466, 9.45], [2.179, 10.366, 3.559], [5.645, 7.319, 7.863], [3.998, 4.788, 1.114], [6.046, 0.338, 3.814], [8.164, 1.496, 4.54], [2.568, 9.619, 1.045], [1.521, 5.641, 8.77], [1.653, 3.737, 3.733], [3.534, 9.464, 8.182], [5.405, 2.93, 8.953], [5.355, 6.791, 2.397], [0.778, 8.287, 4.5], [4.952, 4.979, 6.769], [0.708, 5.871, 3.448], [7.846, 7.294, 1.883], [1.573, 4.586, 6.326], [2.135, 9.743, 6.071], [1.139, 8.18, 7.873], [7.454, 6.087, 9.189], [6.031, 2.248, 5.865], [0.177, 1.796, 10.612], [3.274, 7.25, 6.802], [1.398, 7.595, 10.358], [3.44, 2.992, 5.543]], "Si": [[0.623, 0.379, 9.835], [6.593, 1.754, 4.402], [1.659, 4.296, 7.914], [5.738, 10.792, 2.268], [4.774, 6.604, 6.662], [8.477, 5.777, 1.715], [4.41, 6.597, 3.742], [5.991, 6.72, 9.343], [1.243, 8.769, 0.638], [1.889, 3.377, 5.253], [1.208, 9.826, 4.743], [1.317, 7.308, 3.334], [8.963, 5.681, 9.548], [6.337, 7.761, 1.496], [1.244, 2.58, 0.821], [3.616, 0.2, 8.671], [2.536, 8.645, 7.192], [0.147, 4.356, 3.071], [2.669, 0.051, 2.107], [0.776, 7.054, 8.967]], "Ta": [[4.099, 3.964, 10.163], [4.657, 3.006, 6.942], [5.449, 4.3, 2.239], [9.992, 1.722, 5.114], [9.688, 2.368, 8.615], [6.253, 1.569, 10.246]]}}, "run_times": ["a learned potential's quench at 7 K/ps in LAMMPS, 4 melts to a run, 4 runs (402 atoms): 2,620 to 3,825 s each on 4 vCPUs (AMD EPYC, Intel Xeon).", "a learned potential's quench of 6 small cells in LAMMPS (81 atoms): 211 s on 4 vCPUs (AMD EPYC).", "r²SCAN relaxation, 6 runs (81 atoms): 30 to 141 s each on 16 vCPUs (AMD EPYC).", "r²SCAN single point, 6 runs (81 atoms): 6 to 11 s each on 16 vCPUs (AMD EPYC, Intel Xeon).", "HSE06 single point, 6 runs (81 atoms): 13 to 33 s each on 16 vCPUs (AMD EPYC, Intel Xeon)."]}